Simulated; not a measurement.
{"series": "180° walls in a monolayer of NbOCl₂", "what_changes": "the strain along x (with y held)", "about": "These values are gathered from the members' own records, and the series may have further members that aren't given here. A pair of members is compared in the methods that have both. The methods disagree on it if two put it in opposite orders, each by more than any stated margin, and it's otherwise too close to tell if one is within that margin. Signs are counted likewise. A percentage is null where the mean size is within the margin. Agreement between methods doesn't show that they're right.", "quantities": [{"quantity": "the lower wall's energy in the wider stripes, in meV/Å", "methods_and_checks": ["Plane-wave PAW DFT in VASP, for free-standing layers with static nuclei, each in its method's own structure. Each layer's type of structure is assumed, and it may never have been made in that form. These walls weren't checked against measurements."], "members": [{"member": "0% strain", "r²SCAN+rVV10": 0.09, "PBEsol": 0.33, "LDA": 0.1}, {"member": "+2% strain", "r²SCAN+rVV10": 0.1, "PBEsol": 0.67, "LDA": 0.49}, {"member": "+4% strain", "r²SCAN+rVV10": 0.05, "PBEsol": 0.92, "LDA": 0.8}], "agreement": {"margin": 0.1, "all methods": {"on_each_member's_sign": {"agree": 0, "disagree": 0, "too_close_to_tell": 3}, "on_each_pair's_order": {"agree": 0, "disagree": 0, "too_close_to_tell": 3}}, "PBEsol against r²SCAN+rVV10": {"on_each_member's_sign": {"agree": 0, "disagree": 0, "too_close_to_tell": 3}, "on_each_pair's_order": {"agree": 0, "disagree": 0, "too_close_to_tell": 3}, "mean_difference": 0.56, "mean_absolute_difference_as_percent_of_the_mean_size": null, "mean_absolute_difference_in_changes_between_members_as_percent_of_their_mean_size": null}, "LDA against r²SCAN+rVV10": {"on_each_member's_sign": {"agree": 0, "disagree": 0, "too_close_to_tell": 3}, "on_each_pair's_order": {"agree": 0, "disagree": 0, "too_close_to_tell": 3}, "mean_difference": 0.383, "mean_absolute_difference_as_percent_of_the_mean_size": null, "mean_absolute_difference_in_changes_between_members_as_percent_of_their_mean_size": null}}}]}